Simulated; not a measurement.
{"series": "Clusters of 6 atoms on bare θ-TaN(0001), ending in Ta", "what_changes": "the metal", "about": "These values are gathered from the members' own records, and the series may have further members that aren't given here. A pair of members is compared in the methods that have both. The methods disagree on it if two put it in opposite orders, each by more than any stated margin, and it's otherwise too close to tell if one is within that margin. Signs are counted likewise. A percentage is null where the mean size is within the margin. Agreement between methods doesn't show that they're right.", "quantities": [{"quantity": "heaped less flat, for the whole cluster (positive if flat is lower), in eV", "methods_and_checks": ["Slab DFT in our DFT code, on the lowest flat and heaped clusters that a search with learned potentials and DFT found. Each semilocal method relaxed those, and any hybrid's or VASP's values are single points. A positive binding is a gain. One that breaks or much stretches a bond of the slab counts as reacted, and is used only where no other was found, or where most clusters react. A cluster is heaped if an atom sits on top of others, or stands over 1.2 Å above one and clearly further from the slab, so an upright one counts. Any other is called flat, and can be tilted, puckered or even three-dimensional. Either may be a saddle. This method missed our own marks against measurements. In r²SCAN+rVV10, dimers' binding on metals had a median error of 47% (0.09 eV; always guessing the measured median gives 34%), too strong in 6 of 14, with the right sign in 10 of 11 changes over 0.1 eV. Lone atoms' binding, nearly all on metals, had a median error of 26% (0.53 eV; always guessing the measured median gives 15%), too strong in 21 of 26, with the right sign in 48 of 62 changes over 0.1 eV. Whether the flat cluster of six is the lower gave the observed wetting in 50 of 59 pairs, and wrongly said 'wets' in 9 and 'does not wet' in 0, while guessing that metals alone are wetted gets 50. No nitride, silica or passivated face was among these. The search can miss a form's lowest cluster, and the slab, its mesh or a sheet's cell can be too small. A search of twice the effort from another seed, on 25 random pairs whose surface mostly stays intact, ended over 0.1 eV lower for 8 of 129 structures and as much higher for 1 (by at most 1.2 eV, or 11% of that one's binding against free atoms). It found 6 forms that the first hadn't, and missed 3. With a denser mesh (and a metal one layer thicker) or a wider sheet, the binding per atom of 12 clusters of four against free atoms moved by at most 0.09 eV (2%). Heaped less flat moved by at most 0.11 eV (10% of its mean size), but for one case whose new search missed the lowest heap, by 2.0 eV."], "members": [{"member": "Ag", "note": "Its own record lists doubts.", "PBEsol": 1.02, "r²SCAN+rVV10": 1.09, "RPBE": 0.69}, {"member": "Al", "note": "Its own record lists doubts.", "PBEsol": 1.78, "r²SCAN+rVV10": 1.65, "RPBE": 1.61}, {"member": "Au", "note": "Its own record lists doubts.", "PBEsol": 1.23, "r²SCAN+rVV10": 1.27, "RPBE": 0.82}, {"member": "Co", "note": "Its own record lists doubts.", "PBEsol": 1.98, "r²SCAN+rVV10": 1.53, "RPBE": 1.61}, {"member": "Cu", "note": "Its own record lists doubts.", "PBEsol": 1.35, "r²SCAN+rVV10": 1.47, "RPBE": 1.12}, {"member": "Mn", "note": "In r²SCAN+rVV10 its lone adatom is another, from a wider search. Its own record lists doubts.", "PBEsol": 1.13}, {"member": "Mo", "note": "Its own record lists doubts.", "PBEsol": 0.78, "r²SCAN+rVV10": 0.97, "RPBE": 0.78}, {"member": "Nb", "note": "Its own record lists doubts.", "PBEsol": 0.35, "r²SCAN+rVV10": 0.37, "RPBE": 0.2}, {"member": "Ni", "note": "Its own record lists doubts.", "PBEsol": 2.07, "r²SCAN+rVV10": 2.05, "RPBE": 1.83}, {"member": "Pd", "note": "Its own record lists doubts.", "PBEsol": 2.44, "r²SCAN+rVV10": 2.5, "RPBE": 2.14}, {"member": "Pt", "note": "Its own record lists doubts.", "PBEsol": 2.47, "r²SCAN+rVV10": 2.54, "RPBE": 2.1}, {"member": "Re", "note": "Its own record lists doubts.", "PBEsol": 1.38, "r²SCAN+rVV10": 1.68, "RPBE": 1.27}, {"member": "Rh", "note": "Its own record lists doubts.", "PBEsol": 3.99, "r²SCAN+rVV10": 4.07, "RPBE": 3.66}, {"member": "Ru", "note": "Its own record lists doubts.", "PBEsol": 3.54, "r²SCAN+rVV10": 3.41, "RPBE": 3.23}, {"member": "Ta", "note": "Its own record lists doubts.", "PBEsol": -0.26, "r²SCAN+rVV10": -0.34, "RPBE": -0.39}, {"member": "Ti", "note": "Its own record lists doubts.", "PBEsol": 1.33, "r²SCAN+rVV10": 1.53, "RPBE": 1.1}, {"member": "W", "note": "Its own record lists doubts.", "PBEsol": 0.77, "r²SCAN+rVV10": 0.92, "RPBE": 0.7}, {"member": "Zn", "note": "Its own record lists doubts.", "PBEsol": 0.44, "r²SCAN+rVV10": 0.47, "RPBE": 0.33}], "agreement": {"margin": 0.05, "r²SCAN+rVV10 against PBEsol": {"on_each_member's_sign": {"agree": 17, "disagree": 0}, "on_each_pair's_order": {"agree": 127, "disagree": 2, "too_close_to_tell": 7}, "mean_difference": 0.0306, "mean_absolute_difference_as_percent_of_the_mean_size": 7.9, "mean_absolute_difference_in_changes_between_members_as_percent_of_their_mean_size": 14.2}, "RPBE against PBEsol": {"on_each_member's_sign": {"agree": 17, "disagree": 0}, "on_each_pair's_order": {"agree": 127, "disagree": 1, "too_close_to_tell": 8}, "mean_difference": -0.227, "mean_absolute_difference_as_percent_of_the_mean_size": 14.2, "mean_absolute_difference_in_changes_between_members_as_percent_of_their_mean_size": 11.1}}}, {"quantity": "binding per atom, against lone adatoms, in eV", "methods_and_checks": ["Slab DFT in our DFT code, on the lowest flat and heaped clusters that a search with learned potentials and DFT found. Each semilocal method relaxed those, and any hybrid's or VASP's values are single points. A positive binding is a gain. One that breaks or much stretches a bond of the slab counts as reacted, and is used only where no other was found, or where most clusters react. A cluster is heaped if an atom sits on top of others, or stands over 1.2 Å above one and clearly further from the slab, so an upright one counts. Any other is called flat, and can be tilted, puckered or even three-dimensional. Either may be a saddle. This method missed our own marks against measurements. In r²SCAN+rVV10, dimers' binding on metals had a median error of 47% (0.09 eV; always guessing the measured median gives 34%), too strong in 6 of 14, with the right sign in 10 of 11 changes over 0.1 eV. Lone atoms' binding, nearly all on metals, had a median error of 26% (0.53 eV; always guessing the measured median gives 15%), too strong in 21 of 26, with the right sign in 48 of 62 changes over 0.1 eV. Whether the flat cluster of six is the lower gave the observed wetting in 50 of 59 pairs, and wrongly said 'wets' in 9 and 'does not wet' in 0, while guessing that metals alone are wetted gets 50. No nitride, silica or passivated face was among these. The search can miss a form's lowest cluster, and the slab, its mesh or a sheet's cell can be too small. A search of twice the effort from another seed, on 25 random pairs whose surface mostly stays intact, ended over 0.1 eV lower for 8 of 129 structures and as much higher for 1 (by at most 1.2 eV, or 11% of that one's binding against free atoms). It found 6 forms that the first hadn't, and missed 3. With a denser mesh (and a metal one layer thicker) or a wider sheet, the binding per atom of 12 clusters of four against free atoms moved by at most 0.09 eV (2%). Heaped less flat moved by at most 0.11 eV (10% of its mean size), but for one case whose new search missed the lowest heap, by 2.0 eV."], "members": [{"member": "Ag", "note": "Its own record lists doubts.", "PBEsol": 0.09, "r²SCAN+rVV10": 0.06, "RPBE": -0.07}, {"member": "Al", "note": "Its own record lists doubts.", "PBEsol": 0.64, "r²SCAN+rVV10": 0.56, "RPBE": 0.54}, {"member": "Au", "note": "Its own record lists doubts.", "PBEsol": 0.0, "r²SCAN+rVV10": -0.05, "RPBE": -0.19}, {"member": "Co", "note": "Its own record lists doubts.", "PBEsol": 0.1, "r²SCAN+rVV10": 0.09, "RPBE": 0.01}, {"member": "Cu", "note": "Its own record lists doubts.", "PBEsol": 0.24, "r²SCAN+rVV10": 0.21, "RPBE": 0.12}, {"member": "Mn", "note": "In r²SCAN+rVV10 its lone adatom is another, from a wider search. Its own record lists doubts.", "PBEsol": 0.43, "r²SCAN+rVV10": 0.07, "RPBE": 0.18}, {"member": "Mo", "note": "Its own record lists doubts.", "PBEsol": 0.56, "r²SCAN+rVV10": 0.41, "RPBE": 0.37}, {"member": "Nb", "note": "Its own record lists doubts.", "PBEsol": 0.75, "r²SCAN+rVV10": 0.36, "RPBE": 0.52}, {"member": "Ni", "note": "Its own record lists doubts.", "PBEsol": 0.17, "r²SCAN+rVV10": 0.15, "RPBE": 0.05}, {"member": "Pd", "note": "Its own record lists doubts.", "PBEsol": 0.06, "r²SCAN+rVV10": 0.06, "RPBE": -0.09}, {"member": "Pt", "note": "Its own record lists doubts.", "PBEsol": -0.06, "r²SCAN+rVV10": -0.09, "RPBE": -0.26}, {"member": "Re", "note": "Its own record lists doubts.", "PBEsol": 0.28, "r²SCAN+rVV10": 0.21, "RPBE": 0.09}, {"member": "Rh", "note": "Its own record lists doubts.", "PBEsol": -0.01, "r²SCAN+rVV10": -0.05, "RPBE": -0.18}, {"member": "Ru", "note": "Its own record lists doubts.", "PBEsol": -0.15, "r²SCAN+rVV10": -0.22, "RPBE": -0.34}, {"member": "Ta", "note": "Its own record lists doubts.", "PBEsol": 0.95, "r²SCAN+rVV10": 0.66, "RPBE": 0.77}, {"member": "Ti", "note": "Its own record lists doubts.", "PBEsol": 0.17, "r²SCAN+rVV10": -0.15, "RPBE": -0.01}, {"member": "W", "note": "Its own record lists doubts.", "PBEsol": 0.82, "r²SCAN+rVV10": 0.7, "RPBE": 0.64}, {"member": "Zn", "note": "Its own record lists doubts.", "PBEsol": 0.07, "r²SCAN+rVV10": 0.0, "RPBE": -0.04}], "agreement": {"margin": 0.04, "r²SCAN+rVV10 against PBEsol": {"on_each_member's_sign": {"agree": 14, "disagree": 1, "too_close_to_tell": 3}, "on_each_pair's_order": {"agree": 126, "disagree": 12, "too_close_to_tell": 15}, "mean_difference": -0.118, "mean_absolute_difference_as_percent_of_the_mean_size": 38.4, "mean_absolute_difference_in_changes_between_members_as_percent_of_their_mean_size": 36.0}, "RPBE against PBEsol": {"on_each_member's_sign": {"agree": 11, "disagree": 2, "too_close_to_tell": 5}, "on_each_pair's_order": {"agree": 139, "disagree": 0, "too_close_to_tell": 14}, "mean_difference": -0.167, "mean_absolute_difference_as_percent_of_the_mean_size": 54.1, "mean_absolute_difference_in_changes_between_members_as_percent_of_their_mean_size": 13.5}}}, {"quantity": "energy per atom over the bulk metal, in eV", "methods_and_checks": ["Slab DFT in our DFT code, on the lowest flat and heaped clusters that a search with learned potentials and DFT found. Each semilocal method relaxed those, and any hybrid's or VASP's values are single points. A positive binding is a gain. One that breaks or much stretches a bond of the slab counts as reacted, and is used only where no other was found, or where most clusters react. A cluster is heaped if an atom sits on top of others, or stands over 1.2 Å above one and clearly further from the slab, so an upright one counts. Any other is called flat, and can be tilted, puckered or even three-dimensional. Either may be a saddle. This method missed our own marks against measurements. In r²SCAN+rVV10, dimers' binding on metals had a median error of 47% (0.09 eV; always guessing the measured median gives 34%), too strong in 6 of 14, with the right sign in 10 of 11 changes over 0.1 eV. Lone atoms' binding, nearly all on metals, had a median error of 26% (0.53 eV; always guessing the measured median gives 15%), too strong in 21 of 26, with the right sign in 48 of 62 changes over 0.1 eV. Whether the flat cluster of six is the lower gave the observed wetting in 50 of 59 pairs, and wrongly said 'wets' in 9 and 'does not wet' in 0, while guessing that metals alone are wetted gets 50. No nitride, silica or passivated face was among these. The search can miss a form's lowest cluster, and the slab, its mesh or a sheet's cell can be too small. A search of twice the effort from another seed, on 25 random pairs whose surface mostly stays intact, ended over 0.1 eV lower for 8 of 129 structures and as much higher for 1 (by at most 1.2 eV, or 11% of that one's binding against free atoms). It found 6 forms that the first hadn't, and missed 3. With a denser mesh (and a metal one layer thicker) or a wider sheet, the binding per atom of 12 clusters of four against free atoms moved by at most 0.09 eV (2%). Heaped less flat moved by at most 0.11 eV (10% of its mean size), but for one case whose new search missed the lowest heap, by 2.0 eV."], "members": [{"member": "Ag", "note": "Its own record lists doubts.", "PBEsol": -0.4, "r²SCAN+rVV10": -0.36, "RPBE": -0.5}, {"member": "Al", "note": "Its own record lists doubts.", "PBEsol": -0.91, "r²SCAN+rVV10": -0.99, "RPBE": -0.84}, {"member": "Au", "note": "Its own record lists doubts.", "PBEsol": -0.87, "r²SCAN+rVV10": -0.86, "RPBE": -0.98}, {"member": "Co", "note": "Its own record lists doubts.", "PBEsol": 0.05, "r²SCAN+rVV10": 0.01, "RPBE": -0.08}, {"member": "Cu", "note": "Its own record lists doubts.", "PBEsol": -0.25, "r²SCAN+rVV10": -0.25, "RPBE": -0.38}, {"member": "Mo", "note": "Its own record lists doubts.", "PBEsol": 0.66, "r²SCAN+rVV10": 0.6, "RPBE": 0.52}, {"member": "Nb", "note": "Its own record lists doubts.", "PBEsol": 0.35, "r²SCAN+rVV10": 0.26, "RPBE": 0.27}, {"member": "Ni", "note": "Its own record lists doubts.", "PBEsol": -0.36, "r²SCAN+rVV10": -0.27, "RPBE": -0.48}, {"member": "Pd", "note": "Its own record lists doubts.", "PBEsol": -1.04, "r²SCAN+rVV10": -1.01, "RPBE": -1.16}, {"member": "Pt", "note": "Its own record lists doubts.", "PBEsol": -1.26, "r²SCAN+rVV10": -1.31, "RPBE": -1.41}, {"member": "Re", "note": "Its own record lists doubts.", "PBEsol": 0.88, "r²SCAN+rVV10": 0.81, "RPBE": 0.71}, {"member": "Rh", "note": "Its own record lists doubts.", "PBEsol": -0.84, "r²SCAN+rVV10": -0.91, "RPBE": -1.03}, {"member": "Ru", "note": "Its own record lists doubts.", "PBEsol": 0.0, "r²SCAN+rVV10": -0.1, "RPBE": -0.21}, {"member": "Ta", "note": "Its own record lists doubts.", "PBEsol": 0.63, "r²SCAN+rVV10": 0.6, "RPBE": 0.53}, {"member": "Ti", "note": "Its own record lists doubts.", "PBEsol": -0.02, "r²SCAN+rVV10": -0.2, "RPBE": -0.04}, {"member": "W", "note": "Its own record lists doubts.", "PBEsol": 1.15, "r²SCAN+rVV10": 1.17, "RPBE": 1.03}, {"member": "Zn", "note": "Its own record lists doubts.", "PBEsol": -0.55, "r²SCAN+rVV10": -0.58, "RPBE": -0.61}], "agreement": {"margin": 0.04, "r²SCAN+rVV10 against PBEsol": {"on_each_member's_sign": {"agree": 14, "disagree": 0, "too_close_to_tell": 3}, "on_each_pair's_order": {"agree": 129, "disagree": 0, "too_close_to_tell": 7}, "mean_difference": -0.0359, "mean_absolute_difference_as_percent_of_the_mean_size": 9.7, "mean_absolute_difference_in_changes_between_members_as_percent_of_their_mean_size": 8.7}, "RPBE against PBEsol": {"on_each_member's_sign": {"agree": 14, "disagree": 1, "too_close_to_tell": 2}, "on_each_pair's_order": {"agree": 129, "disagree": 1, "too_close_to_tell": 6}, "mean_difference": -0.111, "mean_absolute_difference_as_percent_of_the_mean_size": 19.8, "mean_absolute_difference_in_changes_between_members_as_percent_of_their_mean_size": 8.2}}}]}